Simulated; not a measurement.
{"formula": "PdSn2Cl6", "space_group": "P2_1/c", "property": "Bader charges", "method": {"name": "r²SCAN+rVV10, with Bader's analysis of the density", "program": "our DFT code", "known_error": "In our tests on over 100 crystals, our DFT code's and VASP's mean charges of an element differed by 0.01 e in the median, and by about 0.3 e at most, in perchlorates, where our DFT code's match a calculation with all the electrons."}, "notes": ["Sites are numbered by element in the order of the structure's list, and are given only where an element's atoms differ by 0.05 e or more.", "A Bader charge is not an oxidation state: in a salt it's usually smaller, and in an alloy it also counts how the atoms share the space.", "Our own script averages the atoms' charges, and gives any maximum of the density on a bond between two like atoms of a non-metal or metalloid to those atoms.", "The values leave out spin–orbit coupling.", "The remaining notes are on the crystal's structure and ground state.", "In our tests on compounds of Rh, Ir, Pd, Pt or Au with oxygen or a halogen, the gap in r²SCAN+rVV10 was typically 30 to 50% narrower than HSE06's, which may itself be too wide."], "structure": {"cell": {"a": 8.802, "b": 6.056, "c": 8.464, "beta": 90.96}, "sites": [["Pd", "2a", 0, 0, 0], ["Sn", "4e", 0.2788, 0.0356, 0.5829], ["Cl", "4e", 0.0489, 0.1897, 0.3495], ["Cl", "4e", 0.2471, 0.6229, 0.4618], ["Cl", "4e", 0.4389, 0.1211, 0.3313]], "relaxed_in": "r²SCAN+rVV10", "starting_structure": "a guess, made by putting other elements into another crystal's structure, and relaxing or resizing it with learned potentials"}, "values": {"mean_charges_e": {"Pd": 0.7, "Sn": 1.35, "Cl": -0.57}, "charges_of_unlike_sites_e": {"Cl1": -0.53, "Cl2": -0.52, "Cl3": -0.65}, "mean_basin_volumes_Å3": {"Pd": 17.3, "Sn": 22.2, "Cl": 27.3}}, "ground_state": {"method": "r²SCAN+rVV10", "program": "our DFT code", "energy_above_hull_meV_per_atom": 44, "magnetic_order": "none"}, "run_times": {"this_property": ["Our DFT code, r²SCAN+rVV10 single point with Bader charges (18 atoms, 90 k-points): 19 s on 16 vCPUs (Intel Xeon)."]}}